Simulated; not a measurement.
{"material": "Cmc2₁ Bi₂SiO₅(100) on Pnma MoO₃(100)", "family": "junctions of semiconductors and insulators", "design": {"substrate": "MoO3", "film": "Bi2SiO5", "fit": 1}, "method": "One abrupt interface between two stoichiometric slabs in vacuum, at 0 K, with the film strained to the substrate. Indices are on the axes of each space group's standard setting. Each crystal was relaxed beforehand in r²SCAN+rVV10 in VASP. The learned potential PET-MAD ranked its faces and endings, and with D3 chose the arrangement, and but for magnetic metals and some other magnets set the film's thinning and inner displacements and each slab's far face, which DFT holds as they are. r²SCAN+rVV10 in our DFT code (PAW, 480 eV, dipole correction) relaxed up to 6 Å on each side of the interface, and the same atoms of each slab alone, for up to three pairs of endings. The values are those of the pair with the highest work of separation less the cost of its two cuts, which is the potential's less what the bare slabs gain in DFT. That pair's bare film is then compared, by its shape, with a table, made once beforehand, of the substrates that this library's calculations relaxed for the same cut of its face. Here the most like of them lies clearly above the lowest in a cell that tiles this one, of those with no more paired anions. So the film is also started from that lowest slab, strained to fit, and relaxed and run in the same way as the search's. It ends 0.05 J/m² lower, so the work of separation, the film's bare levels and the dipole are that film's. The field that carries the film's band edges to the interface in the joined cell is still fitted with the search's own film. Band edges are those of the unstrained bulk crystals in HSE06, plus any spin–orbit shift, lined up by the atoms' potentials in each slab's middle, and followed to the interface along any field there. The spin–orbit shifts of Bi₂SiO₅ are HSE06's own, on that build. They're how far the whole zone's edges move, against the mean potential, when the coupling is turned on. The spin–orbit shifts of MoO₃ are from r²SCAN in VASP.", "check_against_measurements": {"summary": "The valence offsets were compared with published measurements on 103 pairs, whatever face was measured, and the conduction offsets on 40, many of them derived from measured gaps. They were 0.91 and 0.93 eV off (root mean square). Half of the valence offsets were within 0.38 eV, but 19 missed by over 1 eV, and the worst by 3.9 eV. Sorted afterwards, those with a face that is said to be made neutral by a partly filled plane, or with a warning of a field, did no better than predicting no change, and those with a gap of over 6 eV were about 1.2 eV off. The work and the dipole are unchecked. About a fifth of the library was added after this comparison: most of its magnets, ordered alloys and semimetals, every crystal of over 24 atoms, and those with Pr, Nd or a noble gas.", "properties": {"valence offset": {"bar": "missed, with a mean error in a change of 0.92 eV, against a bar of 0.35 and 1.76 for predicting no change", "least_change_taken_as_resolved": "0.95 eV"}, "conduction offset": {"bar": "missed, with a mean error in a change of 0.70 eV, against a bar of 0.35 and 1.42 for predicting no change", "least_change_taken_as_resolved": "0.95 eV"}}}, "known_limit": "Our DFT code often warns that a k-mesh, which is shifted off Γ, lacks the crystal's symmetry. For 107 bulk crystals with that warning, the HSE06 gaps were within 0.1 eV of VASP's. Its effect on the slabs is untested.", "warnings": ["Nothing tests how far the two crystals would react in time, or whether this interface could be grown. Other faces, endings or oxygen contents can give very different values."], "caution": "Some of these results are doubtful; see the notes after them.", "substrate": {"formula": "MoO3", "space_group": "Pnma", "lattice_lengths_A": [13.616, 3.687, 3.901], "face": "(100)", "cells_in_the_ending": 1, "outer_planes_before_relaxing": "O, MoO at 1.8 Å, O at 2.2 Å", "on_the_relaxed_bare_face": "each element's outermost atom lies at a depth of 0.0 Å for O and 1.7 Å for Mo", "hse06_gap_eV": 3.2, "r2scan_rvv10_gap_without_spin_orbit_coupling_eV": 2.25, "spin_orbit_coupling_included": true, "bare_ionisation_energy_eV": 9.58, "bare_electron_affinity_eV": 6.37}, "film": {"formula": "Bi2SiO5", "space_group": "Cmc2_1", "lattice_lengths_A": [15.134, 5.467, 5.31], "face": "(100)", "cells_in_the_ending": 1, "outer_planes_before_relaxing": "O₂, Bi₂ at 1.3 Å, O₂ at 2.4 Å (the cut goes through a plane of O₄, and leaves it partly filled, with O₂)", "on_the_relaxed_bare_face": "each element's outermost atom lies at a depth of 0.0 Å for O, 0.4 Å for Bi and 3.7 Å for Si", "note": "The lattice lengths are the unstrained crystal's, and the bare levels the strained film's.", "hse06_gap_eV": 3.65, "r2scan_rvv10_gap_without_spin_orbit_coupling_eV": 3.26, "spin_orbit_coupling_included": true, "bare_ionisation_energy_eV": null, "bare_electron_affinity_eV": null}, "fit": "1 cell of Bi₂SiO₅(100) on 2 of MoO₃(100), with [001] along [011], in 28.8 Å² and 96 atoms; the film is strained by +2.8% and −3.6% in the plane and +1.1% along its normal", "values": {"valence_offset_eV": 1.98, "conduction_offset_eV": 2.42, "work_of_separation_J_per_m2": null, "shortest_distance_across_A": 2.71, "interface_dipole_eV": null, "alignment": "staggered (type II), with the lower conduction edge in MoO₃ and the higher valence edge in Bi₂SiO₅"}, "standard_errors": {}, "definitions": {"valence_offset_eV": "The film's valence edge less the substrate's.", "conduction_offset_eV": "The film's conduction edge less the substrate's.", "work_of_separation_J_per_m2": "The energy to part the interface into two relaxed slabs, with the film still strained.", "shortest_distance_across_A": "The shortest distance between an atom of the substrate and one of the film.", "interface_dipole_eV": "How far joining raises the film's levels against the substrate's, from where a common vacuum level puts them."}, "search": ["MoO₃ ends, before relaxing and in one cell of its face, in O, MoO at 1.8 Å, O at 2.2 Å", "Bi₂SiO₅ ends, before relaxing and in one cell of its face, in O₂, Bi₂ at 1.3 Å, O₂ at 2.4 Å (the cut goes through a plane of O₄, and leaves it partly filled, with O₂)"], "other_endings": [], "bonding": "shortest distance across 2.71 Å (Bi–O, the film's atom first); contacts within 1.17 times their covalent radii and 0.7 Å of both atoms' shortest: none", "structure": {"cell_A": [[3.687, 3.901, 0.0], [-3.687, 3.901, 0.0], [0.0, 0.0, 57.6]], "symbols": "O Mo O O O O Mo O O Mo O O O O Mo O O Mo O O O O Mo O O Mo O O O O Mo O O Mo O O O O Mo O O Mo O O O O Mo O O O Bi Bi O O Si Si O O O O Bi Bi O O O O Bi Bi O O Si Si O O O O Bi Bi O O O O Bi Bi O O Si Si O O O O Bi Bi O O", "substrate_atoms": 48, "positions_from_the_learned_potential_A": [[-2.77, 4.01, 6.78], [-2.77, 4.18, 8.43], [0.92, 2.02, 8.65], [-0.93, 3.89, 8.97], [0.92, 3.9, 10.81], [-0.93, 5.78, 11.11], [2.76, 3.61, 11.34], [2.77, 3.77, 13.0], [0.92, 1.82, 13.6], [0.92, 1.65, 15.26], [0.92, 3.82, 15.49], [-0.92, 5.85, 15.8], [0.92, 1.95, 17.62], [-0.92, 3.98, 17.92], [-0.92, 6.15, 18.15], [-0.92, 5.99, 19.81], [-2.77, 4.04, 20.41], [-2.77, 4.18, 22.06], [0.95, 2.0, 22.33], [-0.93, 3.84, 22.62], [0.91, 3.89, 24.6], [-0.94, 5.76, 24.73], [2.77, 3.56, 25.08], [2.9, 3.57, 26.75], [0.92, 4.01, 6.78], [0.92, 4.18, 8.43], [0.92, 5.92, 8.65], [2.76, 3.89, 8.97], [-2.77, 3.9, 10.81], [-0.93, 1.88, 11.11], [-0.92, 3.61, 11.34], [-0.92, 3.77, 13.0], [0.92, 5.72, 13.6], [0.92, 5.55, 15.26], [-2.77, 3.82, 15.49], [-0.92, 1.95, 15.8], [0.92, 5.85, 17.62], [2.77, 3.98, 17.92], [-0.92, 2.25, 18.15], [-0.92, 2.08, 19.81], [0.92, 4.04, 20.41], [0.91, 4.17, 22.07], [0.88, 5.89, 22.33], [2.76, 3.92, 22.63], [-2.77, 3.87, 24.53], [-0.92, 1.87, 25.0], [-0.93, 3.61, 25.09], [-1.05, 3.93, 26.74], [1.28, 4.88, 50.82], [0.25, 2.13, 50.81], [-0.28, 3.88, 49.9], [3.0, 4.48, 49.81], [-1.39, 2.17, 48.4], [1.22, 3.26, 48.37], [1.83, 2.24, 47.29], [-2.33, 2.85, 47.29], [-2.26, 4.53, 47.54], [-0.21, 6.26, 47.49], [1.47, 2.63, 45.76], [-1.87, 2.55, 45.77], [3.27, 4.34, 44.71], [-0.25, 4.1, 44.78], [-0.26, 2.34, 43.49], [1.52, 4.37, 43.44], [-0.32, 6.32, 43.45], [-2.1, 4.28, 43.4], [1.6, 2.15, 42.11], [1.42, 6.29, 42.18], [0.23, 0.39, 41.02], [-0.4, 4.81, 41.02], [0.07, 4.16, 39.62], [-0.41, 0.87, 39.62], [-0.33, 2.54, 39.62], [1.72, 4.28, 39.62], [-0.41, 4.81, 38.23], [0.23, 0.4, 38.22], [1.42, 6.29, 37.06], [1.6, 2.15, 37.13], [-2.1, 4.29, 35.84], [-0.32, 6.32, 35.79], [1.53, 4.37, 35.8], [-0.25, 2.33, 35.75], [-0.24, 4.1, 34.46], [3.27, 4.33, 34.53], [-1.88, 2.58, 33.51], [1.48, 2.65, 33.51], [1.84, 2.26, 31.97], [-2.31, 2.87, 31.98], [-2.25, 4.55, 31.74], [-0.19, 6.27, 31.8], [1.23, 3.3, 30.91], [-1.34, 2.17, 30.91], [2.99, 4.5, 29.41], [-0.3, 3.91, 29.36], [0.33, 2.16, 28.49], [1.23, 5.04, 28.52]], "relaxed_positions_A": [[-2.77, 4.01, 6.78], [-2.77, 4.18, 8.43], [0.92, 2.02, 8.65], [-0.93, 3.89, 8.97], [0.92, 3.9, 10.81], [-0.93, 5.78, 11.11], [2.76, 3.61, 11.34], [2.77, 3.77, 13.0], [0.92, 1.82, 13.6], [0.92, 1.65, 15.26], [0.92, 3.82, 15.49], [-0.92, 5.85, 15.8], [0.92, 1.95, 17.62], [-0.92, 3.98, 17.92], [-0.92, 6.15, 18.15], [-0.92, 5.99, 19.81], [-2.77, 4.04, 20.41], [-2.76, 4.2, 22.07], [0.96, 2.03, 22.29], [-0.92, 3.85, 22.61], [0.92, 3.91, 24.49], [-0.94, 5.78, 24.59], [2.79, 3.57, 24.95], [2.98, 3.57, 26.61], [0.92, 4.01, 6.78], [0.92, 4.18, 8.43], [0.92, 5.92, 8.65], [2.76, 3.89, 8.97], [-2.77, 3.9, 10.81], [-0.93, 1.88, 11.11], [-0.92, 3.61, 11.34], [-0.92, 3.77, 13.0], [0.92, 5.72, 13.6], [0.92, 5.55, 15.26], [-2.77, 3.82, 15.49], [-0.92, 1.95, 15.8], [0.92, 5.85, 17.62], [2.77, 3.98, 17.92], [-0.92, 2.25, 18.15], [-0.92, 2.08, 19.81], [0.92, 4.04, 20.41], [0.92, 4.2, 22.07], [0.88, 5.93, 22.28], [2.75, 3.95, 22.6], [-2.76, 3.88, 24.35], [-0.92, 1.87, 24.87], [-0.93, 3.61, 24.95], [-1.1, 3.96, 26.58], [1.28, 4.93, 50.61], [0.25, 2.19, 50.6], [-0.28, 3.94, 49.68], [3.0, 4.54, 49.59], [-1.4, 2.22, 48.19], [1.21, 3.31, 48.16], [1.83, 2.29, 47.07], [-2.33, 2.91, 47.07], [-2.27, 4.58, 47.33], [-0.21, 6.31, 47.27], [1.46, 2.68, 45.55], [-1.88, 2.6, 45.56], [3.26, 4.39, 44.49], [-0.25, 4.15, 44.57], [-0.26, 2.39, 43.27], [1.52, 4.42, 43.22], [-0.32, 6.37, 43.23], [-2.1, 4.34, 43.18], [1.59, 2.2, 41.89], [1.42, 6.34, 41.96], [0.22, 0.45, 40.81], [-0.41, 4.86, 40.8], [0.06, 4.21, 39.41], [-0.41, 0.92, 39.41], [-0.34, 2.59, 39.41], [1.71, 4.33, 39.41], [-0.41, 4.86, 38.01], [0.22, 0.45, 38.01], [1.42, 6.34, 36.84], [1.59, 2.2, 36.92], [-2.11, 4.34, 35.63], [-0.33, 6.37, 35.58], [1.52, 4.42, 35.58], [-0.26, 2.39, 35.53], [-0.25, 4.15, 34.24], [3.26, 4.39, 34.32], [-1.89, 2.58, 33.27], [1.47, 2.68, 33.27], [1.84, 2.28, 31.75], [-2.32, 2.89, 31.75], [-2.24, 4.56, 31.51], [-0.2, 6.3, 31.55], [1.22, 3.29, 30.65], [-1.38, 2.2, 30.64], [3.0, 4.53, 29.2], [-0.3, 3.95, 29.16], [0.26, 2.21, 28.22], [1.25, 5.0, 28.24]], "largest_force_eV_per_A": 0.13}, "notes_on_the_results": {"warnings": ["Bi₂SiO₅'s bare levels, and so the dipole, are those of its partly filled plane, and may be far from a real surface's. So may the line-up, where the crystals hardly bond.", "Alone, the slab of Bi₂SiO₅ has rearranged, moving an atom of Bi by 2.3 Å. Its bare levels are that slab's, and the work is measured against it.", "The joined cell is the search's own, and wasn't started again from the lower bare film, so it may not be the lowest. A lower one would have a higher work, and could have another line-up and dipole.", "The comparison with measurements had each search's own bare slabs and joined cell, so it doesn't test a work that is found this way.", "The comparison with measurements had no search of the whole zone, and took every spin–orbit shift from r²SCAN, so it doesn't test how the edges of Bi₂SiO₅ are found here."], "why_null": "Values of bare_ionisation_energy_eV, bare_electron_affinity_eV, work_of_separation_J_per_m2 and interface_dipole_eV that aren't known to be sound are left out."}, "run_times": ["structure search with the learned potential PET-MAD and D3 (96 atoms): 350 s on 16 vCPUs (AMD EPYC).", "r²SCAN+rVV10 potentials and edges of a bulk crystal in our DFT code, 2 runs (16 atoms): 6 s each on 16 vCPUs (AMD EPYC).", "HSE06 band edges of a bulk crystal in our DFT code, 2 runs (16 atoms): 13 to 21 s each on 16 vCPUs (AMD EPYC, Intel Xeon).", "r²SCAN+rVV10 relaxation of a slab in our DFT code, 3 runs (48 to 96 atoms): 54 to 1,673 s each on 16 vCPUs (AMD EPYC, Intel Xeon).", "r²SCAN+rVV10 single point of a slab in our DFT code, 3 runs (48 to 96 atoms): 13 to 96 s each on 16 vCPUs (AMD EPYC).", "r²SCAN+rVV10 relaxation of the film that starts from the table's slab in our DFT code (48 atoms): 77 s on 16 vCPUs (Intel Xeon).", "r²SCAN+rVV10 single point of the film that starts from the table's slab in our DFT code (48 atoms): 31 s on 16 vCPUs (Intel Xeon).", "HSE06 band edges of MoO₃, at listed points and over the zone, in our DFT code (16 atoms): 18 s on 16 vCPUs (Intel Xeon).", "HSE06 band edges of Bi₂SiO₅, at listed points and over the zone, in our DFT code (16 atoms): 19 s on 16 vCPUs (AMD EPYC).", "HSE06 band edges of Bi₂SiO₅ over the zone, without and with spin–orbit coupling, each started from r²SCAN, in our DFT code (16 atoms): 125 s on 16 vCPUs (Intel Xeon)."]}